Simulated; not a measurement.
{"series": "Paramagnetic pairs with N on a site of O in hafnon, HfSiO₄, at the charge -1", "what_changes": "its partner (a small v is a vacancy)", "about": "These values are gathered from the members' own records, and the series may have further members that aren't given here. A pair of members is compared in the methods that have both. The methods disagree on it if two put it in opposite orders, each by more than any stated margin, and it's otherwise too close to tell if one is within that margin. Signs are counted likewise. A percentage is null where the mean size is within the margin. Agreement between methods doesn't show that they're right.", "quantities": [{"quantity": "the principal hyperfine coupling of ¹⁷⁷Hf, for the shell and along the axis where it's largest in HSE06, in MHz", "methods_and_checks": ["These are calculated by DFT in VASP, in HSE06, a dielectric-dependent PBE0, r²SCAN and PBEsol, all at HSE06's static structure, with no spin–orbit coupling. Even in the hybrids, a small isotropic part can be off by tens of per cent or more for that reason, as each record's tests on radicals show. Each cell has one k-point. For the same spin density a coupling goes as 1/S. Against measured couplings, HSE06's median error in size was 7% for nuclei other than transition-metal guests' own, which passed our check, and 39% for those, which missed it: d³ and d⁵ ions were too small, and the d⁷ and d⁸ ions of Co, Ni and Cu too large."], "members": [{"member": "B_Si, S = 1/2", "HSE06": -28.1, "DD-PBE0": -28.5, "r²SCAN": -31.7, "PBEsol": -24.7}, {"member": "F_O, S = 1/2", "note": "never the lowest charge", "HSE06": 34.4, "DD-PBE0": 34.7, "r²SCAN": 33.3, "PBEsol": 34.7}, {"member": "H_i, S = 1/2", "note": "never the lowest charge", "HSE06": -170.0, "DD-PBE0": -175.0, "r²SCAN": -141.0}, {"member": "N_O, S = 1/2", "note": "never the lowest charge", "HSE06": -23.5, "DD-PBE0": -24.2, "r²SCAN": -25.4, "PBEsol": -17.9}, {"member": "P_Si, S = 1/2", "note": "never the lowest charge", "HSE06": -178.0, "DD-PBE0": -183.0, "r²SCAN": -152.0}]}, {"quantity": "the principal hyperfine coupling of ¹⁷O, for the shell and along the axis where it's largest in HSE06, in MHz", "methods_and_checks": ["These are calculated by DFT in VASP, in HSE06, a dielectric-dependent PBE0, r²SCAN and PBEsol, all at HSE06's static structure, with no spin–orbit coupling. Even in the hybrids, a small isotropic part can be off by tens of per cent or more for that reason, as each record's tests on radicals show. Each cell has one k-point. For the same spin density a coupling goes as 1/S. Against measured couplings, HSE06's median error in size was 7% for nuclei other than transition-metal guests' own, which passed our check, and 39% for those, which missed it: d³ and d⁵ ions were too small, and the d⁷ and d⁸ ions of Co, Ni and Cu too large."], "members": [{"member": "B_Si, S = 1/2", "HSE06": -15.4, "DD-PBE0": -15.5, "r²SCAN": -16.7, "PBEsol": -15.9}, {"member": "F_O, S = 1/2", "note": "never the lowest charge", "HSE06": -104.0, "DD-PBE0": -104.0, "r²SCAN": -108.0, "PBEsol": -99.5}, {"member": "H_i, S = 1/2", "note": "never the lowest charge", "HSE06": 9.59, "DD-PBE0": 9.38, "r²SCAN": 3.71, "PBEsol": 6.23}, {"member": "N_O, S = 1/2", "note": "never the lowest charge", "HSE06": -13.1, "DD-PBE0": -13.2, "r²SCAN": -13.6, "PBEsol": -12.4}, {"member": "P_Si, S = 1/2", "note": "never the lowest charge", "HSE06": 9.8, "DD-PBE0": 9.62, "r²SCAN": 3.96, "PBEsol": 6.46}], "agreement": {"margin": 1.0, "all methods": {"on_each_member's_sign": {"agree": 5, "disagree": 0}, "on_each_pair's_order": {"agree": 9, "disagree": 0, "too_close_to_tell": 1}}, "DD-PBE0 against HSE06": {"on_each_member's_sign": {"agree": 5, "disagree": 0}, "on_each_pair's_order": {"agree": 9, "disagree": 0, "too_close_to_tell": 1}, "mean_difference": -0.118, "mean_absolute_difference_as_percent_of_the_mean_size": 0.4, "mean_absolute_difference_in_changes_between_members_as_percent_of_their_mean_size": 0.2}, "r²SCAN against HSE06": {"on_each_member's_sign": {"agree": 5, "disagree": 0}, "on_each_pair's_order": {"agree": 9, "disagree": 0, "too_close_to_tell": 1}, "mean_difference": -3.5, "mean_absolute_difference_as_percent_of_the_mean_size": 11.5, "mean_absolute_difference_in_changes_between_members_as_percent_of_their_mean_size": 6.1}, "PBEsol against HSE06": {"on_each_member's_sign": {"agree": 5, "disagree": 0}, "on_each_pair's_order": {"agree": 9, "disagree": 0, "too_close_to_tell": 1}, "mean_difference": -0.4, "mean_absolute_difference_as_percent_of_the_mean_size": 8.2, "mean_absolute_difference_in_changes_between_members_as_percent_of_their_mean_size": 7.8}}}, {"quantity": "the principal hyperfine coupling of ²⁹Si, for the shell and along the axis where it's largest in HSE06, in MHz", "methods_and_checks": ["These are calculated by DFT in VASP, in HSE06, a dielectric-dependent PBE0, r²SCAN and PBEsol, all at HSE06's static structure, with no spin–orbit coupling. Even in the hybrids, a small isotropic part can be off by tens of per cent or more for that reason, as each record's tests on radicals show. Each cell has one k-point. For the same spin density a coupling goes as 1/S. Against measured couplings, HSE06's median error in size was 7% for nuclei other than transition-metal guests' own, which passed our check, and 39% for those, which missed it: d³ and d⁵ ions were too small, and the d⁷ and d⁸ ions of Co, Ni and Cu too large."], "members": [{"member": "B_Si, S = 1/2", "HSE06": 1.27, "DD-PBE0": 1.26, "r²SCAN": 1.43, "PBEsol": 1.36}, {"member": "F_O, S = 1/2", "note": "never the lowest charge", "HSE06": -619.0, "DD-PBE0": -621.0, "r²SCAN": -632.0, "PBEsol": -588.0}, {"member": "H_i, S = 1/2", "note": "never the lowest charge", "HSE06": -3.82, "DD-PBE0": -3.56, "r²SCAN": -4.69, "PBEsol": -3.78}, {"member": "N_O, S = 1/2", "note": "never the lowest charge", "HSE06": 33.3, "DD-PBE0": 33.9, "r²SCAN": 33.0, "PBEsol": 26.3}, {"member": "P_Si, S = 1/2", "note": "never the lowest charge", "HSE06": -2.7, "DD-PBE0": -2.51, "r²SCAN": -3.36, "PBEsol": -2.66}], "agreement": {"margin": 1.0, "all methods": {"on_each_member's_sign": {"agree": 5, "disagree": 0}, "on_each_pair's_order": {"agree": 10, "disagree": 0}}, "DD-PBE0 against HSE06": {"on_each_member's_sign": {"agree": 5, "disagree": 0}, "on_each_pair's_order": {"agree": 10, "disagree": 0}, "mean_difference": -0.192, "mean_absolute_difference_as_percent_of_the_mean_size": 0.5, "mean_absolute_difference_in_changes_between_members_as_percent_of_their_mean_size": 0.4}, "r²SCAN against HSE06": {"on_each_member's_sign": {"agree": 5, "disagree": 0}, "on_each_pair's_order": {"agree": 10, "disagree": 0}, "mean_difference": -2.93, "mean_absolute_difference_as_percent_of_the_mean_size": 2.3, "mean_absolute_difference_in_changes_between_members_as_percent_of_their_mean_size": 2.1}, "PBEsol against HSE06": {"on_each_member's_sign": {"agree": 5, "disagree": 0}, "on_each_pair's_order": {"agree": 10, "disagree": 0}, "mean_difference": 4.83, "mean_absolute_difference_as_percent_of_the_mean_size": 5.8, "mean_absolute_difference_in_changes_between_members_as_percent_of_their_mean_size": 5.8}}}]}